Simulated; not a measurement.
{"series": "Adsorption of trimethylsilyl compounds, Me3SiX, on Co(0001), with a full layer of H in fcc hollows", "what_changes": "the group X", "about": "These values are gathered from the members' own records, and the series may have further members that aren't given here. A pair of members is compared in the methods that have both. The methods disagree on it if two put it in opposite orders, each by more than any stated margin, and it's otherwise too close to tell if one is within that margin. Signs are counted likewise. A percentage is null where the mean size is within the margin. Agreement between methods doesn't show that they're right.", "quantities": [{"quantity": "adsorption energy, in eV", "methods_and_checks": ["Plane-wave PAW DFT, with one adsorbate in a periodic slab's cell. A learned potential proposed the poses, r²SCAN+rVV10 relaxed the best, and the other functionals took its lowest structure, which they relaxed again on metals and left as it was elsewhere, so another form may be lower in them. Each value is for the lowest structure found in which the adsorbate stays whole, counted from the clean slab and the free adsorbate, and is negative for binding. A member that reacted in every start, or in effect in its lowest structure, is missing. Reactions weren't searched for and no barrier was calculated, so a member with no remark on a lower product may be only metastable too. Members can also differ in their cell, as each one's coverage shows, and unlike surfaces in their slab's thickness and in how fully they're ended."], "members": [{"member": "SiMe3Cl", "note": "1.2 per nm²; no bond to the surface; its class is unchecked against measurements", "r²SCAN+rVV10": -0.41, "rev-vdW-DF2": -0.37, "vdW-DF2": -0.37}, {"member": "SiMe3(OEt)", "note": "1.2 per nm²; no bond to the surface; its class is unchecked against measurements", "r²SCAN+rVV10": -0.57, "rev-vdW-DF2": -0.51, "vdW-DF2": -0.51}, {"member": "SiMe3(NMe2)", "note": "1.2 per nm²; no bond to the surface; its class is unchecked against measurements", "r²SCAN+rVV10": -0.64, "rev-vdW-DF2": -0.59, "vdW-DF2": -0.56}, {"member": "SiMe3(NEt2)", "note": "1.2 per nm²; no bond to the surface; its class is unchecked against measurements", "r²SCAN+rVV10": -0.68, "rev-vdW-DF2": -0.63, "vdW-DF2": -0.61}, {"member": "SiMe3(NC4H8)", "note": "1.2 per nm²; no bond to the surface; its class is unchecked against measurements", "r²SCAN+rVV10": -0.73, "rev-vdW-DF2": -0.68, "vdW-DF2": -0.65}], "agreement": {"margin": 0.05, "rev-vdW-DF2 against r²SCAN+rVV10": {"on_each_member's_sign": {"agree": 5, "disagree": 0}, "on_each_pair's_order": {"agree": 8, "disagree": 0, "too_close_to_tell": 2}, "mean_difference": 0.05, "mean_absolute_difference_as_percent_of_the_mean_size": 8.3, "mean_absolute_difference_in_changes_between_members_as_percent_of_their_mean_size": 5.3}, "vdW-DF2 against r²SCAN+rVV10": {"on_each_member's_sign": {"agree": 5, "disagree": 0}, "on_each_pair's_order": {"agree": 7, "disagree": 0, "too_close_to_tell": 3}, "mean_difference": 0.066, "mean_absolute_difference_as_percent_of_the_mean_size": 10.9, "mean_absolute_difference_in_changes_between_members_as_percent_of_their_mean_size": 13.3}}}]}